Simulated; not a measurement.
{"series": "The (001) films of Al3Ti (D022) with both faces ending in Al", "what_changes": "the thickness", "about": "These values are gathered from the members' own records, and the series may have further members that aren't given here. A pair of members is compared in the methods that have both. The methods disagree on it if two put it in opposite orders, each by more than any stated margin, and it's otherwise too close to tell if one is within that margin. Signs are counted likewise. A percentage is null where the mean size is within the margin. Agreement between methods doesn't show that they're right.", "quantities": [{"quantity": "the ballistic conductance per area along [010], in 1/(fΩ m²)", "methods_and_checks": ["Plane-wave DFT in VASP, for perfect, free-standing cuts through the crystal, relaxed in r²SCAN in their shortest repeat, and scaled to each other method's lattice. Sizes are nominal. The ballistic conductance counts the open channels at 300 K, and isn't a resistivity. It hasn't been checked against measurements."], "members": [{"member": "0.64 nm, of Al5Ti", "r²SCAN": 0.629, "PBEsol": 0.604, "RPBE": 0.592}, {"member": "1.07 nm, of Al8Ti2", "r²SCAN": 0.396, "PBEsol": 0.416, "RPBE": 0.41}, {"member": "1.93 nm, of Al14Ti4", "r²SCAN": 0.328, "PBEsol": 0.318, "RPBE": 0.342}, {"member": "3.21 nm, of Al23Ti7", "r²SCAN": 0.39, "PBEsol": 0.387, "RPBE": 0.392}], "agreement": {"margin": 0.02, "all methods": {"on_each_member's_sign": {"agree": 4, "disagree": 0}, "on_each_pair's_order": {"agree": 5, "disagree": 0, "too_close_to_tell": 1}}, "PBEsol against r²SCAN": {"on_each_member's_sign": {"agree": 4, "disagree": 0}, "on_each_pair's_order": {"agree": 5, "disagree": 0, "too_close_to_tell": 1}, "mean_difference": -0.0045, "mean_absolute_difference_as_percent_of_the_mean_size": 3.3, "mean_absolute_difference_in_changes_between_members_as_percent_of_their_mean_size": 15.6}, "RPBE against r²SCAN": {"on_each_member's_sign": {"agree": 4, "disagree": 0}, "on_each_pair's_order": {"agree": 5, "disagree": 0, "too_close_to_tell": 1}, "mean_difference": -0.00175, "mean_absolute_difference_as_percent_of_the_mean_size": 3.8, "mean_absolute_difference_in_changes_between_members_as_percent_of_their_mean_size": 18.2}}}, {"quantity": "the ballistic conductance per area along [110], in 1/(fΩ m²)", "methods_and_checks": ["Plane-wave DFT in VASP, for perfect, free-standing cuts through the crystal, relaxed in r²SCAN in their shortest repeat, and scaled to each other method's lattice. Sizes are nominal. The ballistic conductance counts the open channels at 300 K, and isn't a resistivity. It hasn't been checked against measurements."], "members": [{"member": "0.64 nm, of Al5Ti", "r²SCAN": 0.639, "PBEsol": 0.619, "RPBE": 0.605}, {"member": "1.07 nm, of Al8Ti2", "r²SCAN": 0.384, "PBEsol": 0.404, "RPBE": 0.399}, {"member": "1.93 nm, of Al14Ti4", "r²SCAN": 0.318, "PBEsol": 0.308, "RPBE": 0.329}, {"member": "3.21 nm, of Al23Ti7", "r²SCAN": 0.378, "PBEsol": 0.372, "RPBE": 0.375}], "agreement": {"margin": 0.01, "all methods": {"on_each_member's_sign": {"agree": 4, "disagree": 0}, "on_each_pair's_order": {"agree": 5, "disagree": 0, "too_close_to_tell": 1}}, "PBEsol against r²SCAN": {"on_each_member's_sign": {"agree": 4, "disagree": 0}, "on_each_pair's_order": {"agree": 5, "disagree": 0, "too_close_to_tell": 1}, "mean_difference": -0.004, "mean_absolute_difference_as_percent_of_the_mean_size": 3.3, "mean_absolute_difference_in_changes_between_members_as_percent_of_their_mean_size": 12.8}, "RPBE against r²SCAN": {"on_each_member's_sign": {"agree": 4, "disagree": 0}, "on_each_pair's_order": {"agree": 5, "disagree": 0, "too_close_to_tell": 1}, "mean_difference": -0.00275, "mean_absolute_difference_as_percent_of_the_mean_size": 3.7, "mean_absolute_difference_in_changes_between_members_as_percent_of_their_mean_size": 16.6}}}, {"quantity": "the excess energy over the bulk and any surplus element, for the nominal surface, as a mean of both faces, in J/m²", "methods_and_checks": ["Plane-wave DFT in VASP, for perfect, free-standing cuts through the crystal, relaxed in r²SCAN in their shortest repeat, and scaled to each other method's lattice. Sizes are nominal. The ballistic conductance counts the open channels at 300 K, and isn't a resistivity. It hasn't been checked against measurements."], "members": [{"member": "0.64 nm, of Al5Ti", "r²SCAN": 1.35, "PBEsol": 1.37, "RPBE": 1.13}, {"member": "1.07 nm, of Al8Ti2", "r²SCAN": 1.37, "PBEsol": 1.39, "RPBE": 1.17}, {"member": "1.93 nm, of Al14Ti4", "r²SCAN": 1.34, "PBEsol": 1.36, "RPBE": 1.14}, {"member": "3.21 nm, of Al23Ti7", "r²SCAN": 1.34, "PBEsol": 1.36, "RPBE": 1.15}], "agreement": {"margin": 0.03, "all methods": {"on_each_member's_sign": {"agree": 4, "disagree": 0}, "on_each_pair's_order": {"agree": 0, "disagree": 0, "too_close_to_tell": 6}}, "PBEsol against r²SCAN": {"on_each_member's_sign": {"agree": 4, "disagree": 0}, "on_each_pair's_order": {"agree": 0, "disagree": 0, "too_close_to_tell": 6}, "mean_difference": 0.02, "mean_absolute_difference_as_percent_of_the_mean_size": 1.5, "mean_absolute_difference_in_changes_between_members_as_percent_of_their_mean_size": null}, "RPBE against r²SCAN": {"on_each_member's_sign": {"agree": 4, "disagree": 0}, "on_each_pair's_order": {"agree": 0, "disagree": 0, "too_close_to_tell": 6}, "mean_difference": -0.203, "mean_absolute_difference_as_percent_of_the_mean_size": 15.0, "mean_absolute_difference_in_changes_between_members_as_percent_of_their_mean_size": null}}}]}